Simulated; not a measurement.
{"reaction": "SiH(CH3)3 + PH3 → CH3SiH(CH3)PH2 + CH4", "what": "Protolysis in the gas: the PH2 of PH3 takes the place of CH3 on Si, and that leaves with its H.", "about": "One reaction of two uncharged molecules in the gas. The first is a precursor for atomic layer or chemical vapour deposition, a fragment of one or the product of its earlier exchanges, and the other a co-reactant, etchant, by-product or radical that it may meet. Such reactions run where doses overlap, and are only analogues of those on a surface. The reaction was listed by rule, so the same pair may react faster in another way, and its molecules may never have been made. Each is taken as a monomer, though some, such as BH3 and many of Al's, dimerise. Formulas show which atoms are joined, and no multiple bonds.", "method": {"program": "PySCF 2.15.1, in Gaussian basis sets with density fitting. Elements beyond Kr have scalar-relativistic core potentials, and lighter ones no relativity.", "search": "The learned potential OrbMol-v2 searched each molecule's shapes, conformers and spins. It sought the path from random guesses with the bonds half made, and by drawing the free molecules together, and followed each saddle down on both sides. Isomers of one complex are taken to interconvert freely.", "structures": "The lowest few forms of each molecule and the lowest path's saddles were relaxed in ωB97X-D3(BJ), in def2-TZVP with def2-SVP on C and H. So were that path's intermediates, and the reactants' complex and the deepest one where the potential binds them by over 34 kJ/mol, in one whole spin. That functional also gave the harmonic vibrations (by finite differences), the dipoles, the Mayer bond orders and the Hirshfeld charges, whose free atoms are spherical, spin-restricted Hartree–Fock ones.", "energies": "Single points on those structures in def2-TZVPD, with no counterpoise correction. ωB97M-V is the main method, and each molecule has the spin that is lowest in it. Open shells are unrestricted, and so is a singlet saddle, pair's complex or molecule with a partly filled d shell, where ωB97X-D3(BJ) finds that lower. Those states were tested for stability only in that functional, from which the others start. The d⁰ molecules of Cr, Ru and Os were tested too, unless a doubt says otherwise, but are taken as open shells only where all four functionals prefer that by 8 kJ/mol or more, since exact exchange favours it. Other singlet molecules are restricted and untested. r²SCAN has no exact exchange, and usually puts barriers too low. Spin–orbit coupling is left out, but for the levels of free O, OH and halogen atoms, which are from separate first-order PBE0 runs in our DFT code.", "CCSD(T)": "On restricted Hartree–Fock orbitals with a frozen core, in def2-TZVPP, plus MP2's change on going to def2-QZVPP. It isn't extrapolated to a complete basis. Transition metals' outer s and p shells, and the d shells of Ga to Br and In to I, are correlated in these valence bases with no counterpoise correction, which overbinds their saddles and complexes (by up to 26 kJ/mol, or 39%, in a few tests in MP2).", "thermal_terms": "Ideal gases at 1 bar, of rigid rotors with unscaled harmonic vibrations, each in one conformer. The entropy of modes under about 100 cm⁻¹ is damped by Grimme's formula. All the methods share these terms.", "rates": "Transition-state theory from the free reactants over each saddle, with Eckart's tunnelling. That is in series with their meeting, as hard spheres 5 Å across, and with the products' parting, by detailed balance with such a meeting (or for a single product, with its falling apart at kT/h). They're forward rates, in the limit of high pressure, with any complex in a steady state. An error of 10 kJ/mol changes one eightfold at 300 °C. The shared entropies' error can be tenfold too, and isn't in the spread."}, "known_errors": ["Against measurements on small molecules, ωB97M-V missed three of our five marks. Its reaction enthalpies are off by 7 kJ/mol on average (8%) in 27 cases with no transition metal, which passed, and by 20 (24%) in 14 with one, which missed. Its 16 rates of abstraction are off threefold on average, which passed. Its 12 other rates are off twentyfold, and their changes between like cases by 106%, which missed. The worst are its only two of transition metals: Ti(NMe2)4 with NH3 is ten million times too slow, for no known reason, and Fe(CO)4 with H2, which changes spin, 20,000 times too fast. Its 20 activation energies are off by 7 kJ/mol (42%), which missed. In that order CCSD(T), which lacks that Ti case, is off by 6%, 16%, elevenfold, eightfold and 21%. Four more cases have no calculated rate. Nearly all the rates are of silanes and germanes, and none is of Mo, W, Ru, Rh or Ir, nor of an exchange between centres, a silylation, an addition to an oxo or a transfer of O.", "In 47 random cases with a rate, most of them small, a separate search from other random starts gave one over ten times higher in 1 (2%), by 300,000 times, and over ten times lower in 2.", "DFT refines only the potential's lowest saddle for a stage, unless that fails. "], "molecules": {"SiH(CH3)3": {"spin": "singlet", "reacting_bonds": ["Si–C 1.87 Å, order 1.11"], "charges_e": ["Si +0.36"], "dipole_D": 0.64, "symmetry_number": 3}, "PH3": {"spin": "singlet", "reacting_bonds": ["H–P 1.42 Å, order 0.98"], "dipole_D": 0.72, "symmetry_number": 3}, "CH3SiH(CH3)PH2": {"spin": "singlet", "reacting_bonds": ["Si–P 2.25 Å, order 1.04"], "charges_e": ["Si +0.30"], "dipole_D": 1.64, "symmetry_number": 1}, "CH4": {"spin": "singlet", "reacting_bonds": ["H–C 1.10 Å, order 1.00"], "dipole_D": 0.0, "symmetry_number": 12}}, "reaction_enthalpy_at_298_K_kJ_mol": {"ωB97M-V": -18.4, "PW6B95-D3(BJ)": -25.2, "PBE0-D3(BJ)": -27.7, "r²SCAN-D4": -25.6, "CCSD(T)": -21.0, "range": "9.3 kJ/mol, 39% of their mean size", "signs": "agree"}, "of_which_zero_point_kJ_mol": 5.1, "reaction_entropy_at_298_K_J_mol_K": 5.6, "ωB97M-V_reaction_free_energy_at_1_bar_kJ_mol": {"100 °C": -20.4, "200 °C": -20.9, "300 °C": -21.4, "400 °C": -21.8}, "paths": [{"whole_spin": "singlet", "tries": 128, "path": "The lowest found. A lower one may exist.", "stages": [{"saddle_between": "the reactants' complex and the products' complex, by descents on the potential, whose saddle is like this one", "imaginary_mode_cm-1": "1137i", "enthalpy_over_the_free_reactants_at_298_K_kJ_mol": {"ωB97M-V": 279.9, "PW6B95-D3(BJ)": 268.5, "PBE0-D3(BJ)": 252.5, "r²SCAN-D4": 253.7, "CCSD(T)": 283.6, "range": "31.1 kJ/mol, 12% of their mean size", "signs": "agree"}, "of_which_zero_point_kJ_mol": 1.2, "entropy_at_298_K_J_mol_K": -142.2, "parting": ["Si–C 2.17 Å, order 0.57", "H–P 1.93 Å, order 0.35"], "forming": ["Si–P 2.69 Å, order 0.42", "H–C 1.31 Å, order 0.42"], "other_bonds_between_the_two": ["Si–H 1.71 Å, order 0.26"], "charge_on_the_first_reactants_atoms_e": 0.18, "structure_Å": "C 0.00 0.00 0.00; H 0.05 0.54 0.96; H 0.11 -1.08 0.17; H -1.00 0.17 -0.43; Si 1.31 0.65 -1.16; H 1.55 2.04 -0.61; C 0.59 1.77 -2.87; H 1.52 2.34 -3.02; H -0.15 2.36 -2.31; H 0.16 1.52 -3.86; C 3.03 -0.03 -1.29; H 3.70 0.50 -0.60; H 3.06 -1.11 -1.09; H 3.42 0.12 -2.32; P 0.63 -1.46 -2.68; H 1.22 -1.24 -3.96; H 0.64 0.47 -2.72; H -0.69 -1.22 -3.14"}]}], "rates": {"°C": [100, 200, 300, 400], "log10_rate_constant_cm3_per_molecule_and_s": {"ωB97M-V": [-52.6, -44.4, -38.9, -35.0], "PW6B95-D3(BJ)": [-51.0, -43.1, -37.9, -34.2], "PBE0-D3(BJ)": [-48.8, -41.3, -36.4, -32.9], "r²SCAN-D4": [-49.0, -41.5, -36.5, -33.0], "CCSD(T)": [-53.1, -44.8, -39.2, -35.3], "range": [4.3, 3.5, 2.8, 2.4]}, "ωB97M-V_log10_chance_per_collision": [-43.3, -35.1, -29.7, -25.8], "ωB97M-V_limited_at_300_°C_by": "a saddle", "ωB97M-V_tunnelling_factor_at_the_highest_saddle": [2.6, 1.7, 1.4, 1.3]}, "run_times": ["search over shapes, conformers and spins, with the learned potential OrbMol-v2, 4 runs (4 to 14 atoms): 9 to 21 s each on 4 vCPUs (AMD EPYC, Intel Xeon).", "ωB97X-D3(BJ) relaxations and vibrations, and single points in four functionals, in PySCF, 4 runs (4 to 14 atoms): 15 to 357 s each on 4 vCPUs (AMD EPYC).", "search for a reaction's path, with the learned potential OrbMol-v2, 2 runs (18 atoms): 434 to 702 s each on 16 vCPUs (AMD EPYC).", "ωB97X-D3(BJ) saddle search and vibrations, and single points in four functionals, in PySCF (18 atoms): 455 s on 8 vCPUs (AMD EPYC).", "CCSD(T) in a triple-zeta basis, and MP2 in that and a quadruple-zeta one, in PySCF (18 atoms): 3,205 s on 16 vCPUs (AMD EPYC).", "CCSD(T) in a triple-zeta basis, and MP2 in that and a quadruple-zeta one, in PySCF, 2 runs (13 to 14 atoms): 525 to 587 s each on 8 vCPUs (Intel Xeon).", "CCSD(T) in a triple-zeta basis, and MP2 in that and a quadruple-zeta one, in PySCF, 2 runs (4 to 5 atoms): 7 s each on 4 vCPUs (AMD EPYC)."]}